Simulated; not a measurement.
{"film": "amorphous In–Ga oxide (In:Ga = 1:1)", "defect": "an oxygen vacancy", "series": "Oxygen vacancies in amorphous In–Ga oxide (In:Ga = 1:1), from site to site", "method": "Plane-wave PAW DFT in our DFT code, at the one k-point (¼, ¼, ¼) and at the film's own fixed lattice. r²SCAN found the structures, with the middle of a smooth cutoff at 330 eV in the searches and then at 540 eV. HSE06, DD-PBE0 and HISS are single points at those structures, at 510 eV. DD-PBE0 has 1/ε∞ = 0.275 of exact exchange, by the film's calculated ε∞, and HISS is a double range-separated hybrid. An even number of electrons was relaxed without spin, and then tested for a lower magnetic state in r²SCAN, but in the hybrids only at saddles with a narrow gap. \"HSE06, relaxed\" is no single point, but has each structure converged again in HSE06. At each charge DFT relaxed starting structures about the site, and for a full shell that stayed there a learned potential proposed more. The lowest form at the site was taken, which needn't be the lowest in the cell. Where hops were searched, it then settled, step by step, into any lower minimum that it reaches with its electrons kept, either over less than 0.2 eV or, if that minimum is no hop away, by a way no higher than its lowest hop. Values are for the settled form unless they say otherwise. A vacancy lies at that O site of the perfect film which is left over when all O are matched to those by the least movement, so it can move while trapped electrons stay on some of the same metals. An ionised one often settles at another site, and its main level then includes that move. Annealing, which wasn't done, would let an ionised one find lower sites and the glass close up further about it, and so raise its levels. A hop moves an O or H by over 1.5 Å to another site, or changes what an H is bonded to. It keeps any trapped electrons at every minimum and saddle on its way, and in r²SCAN has a barrier back of at least 0.15 eV. Its barrier is r²SCAN's highest saddle over the start, with no zero-point energy or correction for images. Where it has several, those within 0.1 eV of that one were tested too, and some lower ones, as where its prefactor is large. Its rate adds the waiting time over any of them that lengthens the wait by a quarter or more in some method. An untested one may still be the slowest. A rate is along that one way, and counts no time in any minimum but the start. A hop's end may fall further. A single hop may be undone, so these aren't the activation energies of diffusion. Climbing-image nudged elastic bands (NEBs) ran towards the likeliest neighbouring minima. A saddle was sought at each hump, and any that converged was relaxed down both sides, until saddles, or NEBs with no hump, joined the two ends, or a few rounds had run. The lowest hops found are given, with each sort of end in turn. Rates are from harmonic transition-state theory with quantum modes and no thermal expansion, times Skodje and Truhlar's tunnelling factor for a parabolic barrier. A prefactor is one saddle's rate divided by exp(−barrier/kT), so it includes the zero-point energy, which the barrier leaves out. Every method's rate has r²SCAN's prefactor, in which any other mode within 15 cm⁻¹ of zero counts as 15. The modes are the whole cell's, at the lower cutoff. Structures and charges are r²SCAN's. In, Ga and Zn count as bonded to O within 2.65, 2.35 and 2.5 Å, and to H within 2.45, 2.2 and 2.25. A bond to O is broken or made if it passes that by 0.15 Å on both sides. Coordinates are in Å from the O, the vacant site, the H or the middle of two H.", "film's_making": "The film is modelled by 8 cubic, periodic and stoichiometric cells of 180 atoms, with no surface and no hydrogen of their own. A learned potential cooled each from a melt, at 10 K/ps from 1,900 to 700 K, at no pressure. r²SCAN relaxed the cells to zero pressure, though a cube keeps a shear stress of about 1 GPa, and aged them: it put a vacancy (neutral, and +2) or a proton at each O, or a hydride beside each metal atom, relaxed, undid that and relaxed again, and kept any form that was over 0.04 eV lower with no O–O or metal–metal bond. A wider search can still find lower ones. A sputtered or ALD film isn't made so, and its structure may differ.", "known_errors": "At 34 sites r²SCAN's search was repeated with twice the effort and another seed. Of their 50 lowest barriers, 37 stayed within 0.05 eV. The rest moved by a median of 24%, and three several-fold, mostly as the defect began in another form. At the full cutoff and with opposite finite differences, 12 hops' r²SCAN prefactors moved by 0.08 of a decade (root mean square; 20%), but the harmonic approximation itself wasn't tested. Converged again in cells eight times as large, in r²SCAN at the lower cutoff, 61 barriers moved by 0.10 eV (root mean square; 12% of their mean), and most where the defect rearranges the film widely. Nine more had saddles whose filled level lay over r²SCAN's conduction edge or within 0.3 eV of it, and at least four of those ionised. Even with their electrons kept at the defect, the nine fell by 25% on average (17% in HSE06 at those structures), and two by over 75%. At the same structures, 31 r²SCAN barriers differed in VASP by 0.05 eV (root mean square; 6%). Against the RPA at the same structures, 36 barriers of defects with H were on average 12% lower in r²SCAN, and 7 to 8% in HSE06 and DD-PBE0, while HISS's scattered by 12%. For 24 of bare vacancies, the root mean square difference was 5% in HSE06 and DD-PBE0, 10% in r²SCAN and 14% in HISS. ", "lab_check": "We found no measured barrier or rate that is known to be this defect's, so these values are unchecked. Models of films' anneals and transistors' drift that were built on like calculations have missed their tests against measurements.", "cell": {"atoms": "In36 Ga36 O108", "side_Å": 13.14, "film's_density_g/cm³": 6.02}, "site": "cell 1, site 78 (In3), an O that was chosen at random, apart from its cell's others", "charges": [{"charge": "+2", "start": {"vacant_O_site_in_the_perfect_film,_which_isn't_the_chosen_one": {"its_metals_(and_how_many_O_each_has)": "Ga at 1.83 Å (4 O), Ga at 2.02 Å (6 O), In at 2.10 Å (6 O)", "Bader_charge_e": -1.31, "electron's_potential_energy_over_the_mean_at_O_eV": 0.08}}, "search": "22 relaxations at neighbouring places, 85 NEBs and 100 saddles", "hops": [{"hop": "the vacancy moves", "saddles_on_the_way": 2, "at_the_highest": "a rearrangement on the way", "film's_change": {"furthest_move": "O by 1.64 Å", "move_over_0.5_Å": "5 O, 1 In and 2 Ga", "bonds_broken": "4 In–O and 1 Ga–O", "bonds_made": "3 In–O and 3 Ga–O"}, "saddle": {"its_unstable_mode_moves_most": "O", "moving_O's_metals": "Ga at 1.87 Å (4 O), Ga at 2.00 Å (6 O), Ga at 2.01 Å (5 O)", "atoms_within_3.5_Å_of_the_moving_O_xyz": "O 0.00 0.00 0.00; Ga -1.77 -0.26 -0.52; Ga 0.39 -0.13 1.96; Ga 0.77 0.74 -1.70; O -1.14 0.30 -2.18; Ga -0.80 2.24 0.73; O 0.62 1.84 1.80; O -1.52 0.07 2.19; In 1.63 -2.11 -0.08; O 2.31 -0.64 1.34; O 1.95 -0.78 -1.98; O 2.22 1.64 -0.87; O 0.26 -2.08 2.20; O -2.57 -1.63 0.30; O -2.77 1.36 -0.33; O -0.53 2.94 -0.92; O 0.10 -3.41 -0.59", "imaginary_wavenumber_cm⁻¹": 117}, "end": {"metals_about_the_emptied_site": "InGa2"}, "end_over_the_start_eV": {"r²SCAN": 0.25, "HSE06": 0.23, "DD-PBE0": 0.21, "HISS": 0.18}, "barrier_eV": {"r²SCAN": 0.5, "HSE06": 0.39, "DD-PBE0": 0.35, "HISS": 0.24, "HSE06, relaxed": 0.41}, "barrier's_range_across_methods": {"eV": 0.26, "percent_of_their_mean": 69}, "zero-point_change_eV": 0.03, "other_saddles_that_slow_it": [{"over_r²SCAN's_highest_eV": {"r²SCAN": -0.28, "HSE06": -0.16, "DD-PBE0": -0.12, "HISS": 0.03}, "imaginary_wavenumber_cm⁻¹": 103, "zero-point_change_eV": -0.03, "prefactor_THz": {"100 °C": 20.0, "250 °C": 19.0, "400 °C": 18.0}}], "rates": {"100 °C": {"prefactor_THz": 2.0, "log10_of_the_rate_per_second": {"r²SCAN": 5.6, "HSE06": 7.0, "DD-PBE0": 7.5, "HISS": 9.0, "HSE06, relaxed": 6.8}, "range_in_decades": 3.4}, "250 °C": {"prefactor_THz": 2.5, "log10_of_the_rate_per_second": {"r²SCAN": 7.6, "HSE06": 8.6, "DD-PBE0": 9.0, "HISS": 10.0, "HSE06, relaxed": 8.5}, "range_in_decades": 2.4}, "400 °C": {"prefactor_THz": 2.7, "log10_of_the_rate_per_second": {"r²SCAN": 8.7, "HSE06": 9.5, "DD-PBE0": 9.8, "HISS": 10.5, "HSE06, relaxed": 9.4}, "range_in_decades": 1.8}}, "notes": ["At the end, relaxing in HSE06 led to another structure, with a move of 0.9 Å, so that has no value.", "Its rates count the other saddle given too, while the barrier and the prefactor beside them are those of r²SCAN's highest alone. A height over it is from single points at both saddles, as the search left them, with spin tested only at a narrow gap. Relaxed HSE06 takes HSE06's."]}, {"hop": "the vacancy moves", "saddles_on_the_way": 3, "at_the_highest": "a rearrangement on the way", "film's_change": {"furthest_move": "O by 1.64 Å", "move_over_0.5_Å": "12 O, 4 In and 4 Ga", "bonds_broken": "7 In–O and 3 Ga–O", "bonds_made": "7 In–O and 4 Ga–O"}, "saddle": {"its_unstable_mode_moves_most": "O", "moving_O's_metals": "Ga at 1.89 Å (5 O), In at 2.02 Å (5 O)", "atoms_within_3.5_Å_of_the_moving_O_xyz": "O 0.00 0.00 0.00; Ga -1.05 0.50 1.49; In 0.31 -1.99 -0.07; Ga -0.36 1.29 -2.16; O -0.97 -1.32 2.08; O -0.97 2.30 0.91; O 0.74 -0.10 -2.59; O 0.92 2.27 -1.30; In 2.48 0.63 -1.63; O 2.29 -2.04 -1.07; O -2.19 1.25 -2.10; O -2.96 0.81 1.44; In 0.86 3.21 0.67", "imaginary_wavenumber_cm⁻¹": 87}, "end": {"metals_about_the_emptied_site": "In3Ga"}, "end_over_the_start_eV": {"r²SCAN": 0.5, "HSE06": 0.62, "DD-PBE0": 0.66, "HISS": 0.89, "HSE06, relaxed": 0.63}, "barrier_eV": {"r²SCAN": 0.77, "HSE06": 0.94, "DD-PBE0": 0.99, "HISS": 1.26, "HSE06, relaxed": 0.95}, "barrier's_range_across_methods": {"eV": 0.49, "percent_of_their_mean": 50}, "zero-point_change_eV": -0.08, "rates": {"100 °C": {"prefactor_THz": 89.0, "log10_of_the_rate_per_second": {"r²SCAN": 3.5, "HSE06": 1.3, "DD-PBE0": 0.6, "HISS": -3.1, "HSE06, relaxed": 1.2}, "range_in_decades": 6.6}, "250 °C": {"prefactor_THz": 62.0, "log10_of_the_rate_per_second": {"r²SCAN": 6.4, "HSE06": 4.8, "DD-PBE0": 4.3, "HISS": 1.7, "HSE06, relaxed": 4.7}, "range_in_decades": 4.7}, "400 °C": {"prefactor_THz": 53.0, "log10_of_the_rate_per_second": {"r²SCAN": 8.0, "HSE06": 6.7, "DD-PBE0": 6.3, "HISS": 4.3, "HSE06, relaxed": 6.6}, "range_in_decades": 3.7}}}, {"hop": "the vacancy moves", "saddles_on_the_way": 4, "at_the_highest": "a rearrangement on the way", "film's_change": {"furthest_move": "O by 2.22 Å", "move_over_0.5_Å": "10 O, 1 In and 2 Ga", "bonds_broken": "6 In–O and 3 Ga–O", "bonds_made": "3 In–O and 3 Ga–O"}, "saddle": {"its_unstable_mode_moves_most": "Ga", "moving_O's_metals": "Ga at 1.87 Å (5 O), Ga at 1.89 Å (5 O), Ga at 1.99 Å (5 O)", "atoms_within_3.5_Å_of_the_moving_O_xyz": "O 0.00 0.00 0.00; Ga -1.33 1.28 0.33; Ga 0.11 -0.89 1.66; Ga 0.70 0.31 -1.84; O -1.81 -0.31 1.76; O -1.15 0.03 -2.32; O 2.03 -1.38 1.08; O 2.21 1.15 -1.09; O -0.69 2.46 -1.06; Ga -1.96 -1.37 -1.58; O -1.03 2.25 1.83; O 1.82 -1.28 -2.16; In 2.21 2.14 0.79; O -2.97 1.07 -0.59; O -2.60 -2.16 -0.11; In 1.68 -2.97 -0.26; O 0.03 -2.68 2.13; O 0.32 -0.13 3.43", "imaginary_wavenumber_cm⁻¹": 82}, "end": {"metals_about_the_emptied_site": "InGa2"}, "end_over_the_start_eV": {"r²SCAN": 0.47, "HSE06": 0.43, "DD-PBE0": 0.43, "HISS": 0.48, "HSE06, relaxed": 0.43}, "barrier_eV": {"r²SCAN": 0.79, "HSE06": 0.78, "DD-PBE0": 0.79, "HISS": 0.85, "HSE06, relaxed": 0.8}, "barrier's_range_across_methods": {"eV": 0.07, "percent_of_their_mean": 8}, "zero-point_change_eV": -0.02, "rates": {"100 °C": {"prefactor_THz": 16.0, "log10_of_the_rate_per_second": {"r²SCAN": 2.5, "HSE06": 2.6, "DD-PBE0": 2.5, "HISS": 1.7, "HSE06, relaxed": 2.4}, "range_in_decades": 0.9}, "250 °C": {"prefactor_THz": 15.0, "log10_of_the_rate_per_second": {"r²SCAN": 5.6, "HSE06": 5.6, "DD-PBE0": 5.6, "HISS": 5.0, "HSE06, relaxed": 5.5}, "range_in_decades": 0.6}, "400 °C": {"prefactor_THz": 15.0, "log10_of_the_rate_per_second": {"r²SCAN": 7.2, "HSE06": 7.3, "DD-PBE0": 7.3, "HISS": 6.8, "HSE06, relaxed": 7.2}, "range_in_decades": 0.5}}}], "notes": ["The search also has a saddle that r²SCAN converged from a structure to which HSE06 had carried a higher one."]}, {"charge": "0", "start": {"vacant_O_site_in_the_perfect_film": {"its_metals_(and_how_many_O_each_has)": "In at 2.06 Å (6 O), In at 2.06 Å (5 O), In at 2.19 Å (5 O)", "Bader_charge_e": -1.27, "electron's_potential_energy_over_the_mean_at_O_eV": 0.14}, "trapped_electrons": {"of_the_highest_filled_level": "In with 5 O has 21% (and gains 0.62 e), In with 4 O has 18% (and gains 0.54 e)", "closest_of_those_metals": "In–In at 2.98 Å, against 3.63 in the perfect film"}}, "search": "13 relaxations at neighbouring places, 10 NEBs and 12 saddles", "ionising": "It can give electrons to the conduction band. In r²SCAN the lowest such way found has its top 1.35 eV over the start. That is only an upper bound, and has no rate, since the band lies well over its true edge at this k-point. That way is lower than any hop that was found at this charge, so in r²SCAN it would probably ionise first.", "hops": [{"hop": "the vacancy moves", "saddles_on_the_way": 1, "film's_change": {"furthest_move": "O by 2.74 Å", "move_over_0.5_Å": "2 O", "bonds_broken": "3 In–O and 1 Ga–O", "bonds_made": "3 In–O and 1 Ga–O"}, "saddle": {"its_unstable_mode_moves_most": "O", "moving_O's_metals": "In at 2.05 Å (4 O), In at 2.11 Å (6 O)", "atoms_within_3.5_Å_of_the_moving_O_xyz": "O 0.00 0.00 0.00; In -1.30 -1.32 0.88; In 1.27 1.68 0.12; Ga 2.00 -1.37 0.83; In -2.07 1.71 -0.25; O 2.82 0.06 0.05; O 1.03 -1.06 2.40; O -2.97 -0.21 0.18; O -1.32 -1.32 -2.70; O 1.30 1.86 2.45; O -2.41 1.00 -2.31; O 1.97 2.30 -1.75", "imaginary_wavenumber_cm⁻¹": 280}, "end": {"trapped_electrons": {"of_the_highest_filled_level": "In with 3 O has 24% (and gains 0.71 e), In with 4 O has 14% (and gains 0.42 e)", "closest_of_those_metals": "In–In at 3.00 Å, against 3.65 in the perfect film"}, "metals_about_the_emptied_site": "In3"}, "end_over_the_start_eV": {"r²SCAN": -0.31, "HSE06": -0.36, "DD-PBE0": -0.38, "HISS": -0.45, "HSE06, relaxed": -0.35}, "barrier_eV": {"r²SCAN": 1.87, "HSE06": 2.14, "DD-PBE0": 2.31, "HISS": 2.68, "HSE06, relaxed": 2.13}, "barrier's_range_across_methods": {"eV": 0.81, "percent_of_their_mean": 36}, "zero-point_change_eV": -0.07, "rates": {"100 °C": {"prefactor_THz": 230.0, "log10_of_the_rate_per_second": {"DD-PBE0": -16.8}}, "250 °C": {"prefactor_THz": 170.0, "log10_of_the_rate_per_second": {"DD-PBE0": -8.0}}, "400 °C": {"prefactor_THz": 150.0, "log10_of_the_rate_per_second": {"DD-PBE0": -3.1}}}, "notes": ["At the saddle, in r²SCAN, HSE06, HISS and relaxed HSE06, the highest filled level lies over the conduction edge or within 0.3 eV of it, so in a larger cell the band may take its electrons.", "At the saddle, the program warns of gap_may_close in HSE06."]}]}], "note_on_the_runs": "A run of rough relaxations has up to four, with the time of all and the steps of the longest.", "run_times": ["rough r²SCAN relaxations of a search, in our DFT code, 10 runs (179 atoms): 88 to 597 s each on 8 vCPUs (AMD EPYC).", "rough r²SCAN bands, with their saddles and descents, in our DFT code, 95 runs (179 atoms): 142 to 1,792 s each on 8 vCPUs (AMD EPYC).", "r²SCAN saddle search and single point, in our DFT code, 6 runs (179 atoms): 246 to 558 s each on 8 vCPUs (AMD EPYC).", "HSE06 saddle search and single point, in our DFT code, 4 runs (179 atoms): 26 to 65 s each on one H200.", "a rough r²SCAN saddle and its descents, in our DFT code (179 atoms): 591 s on 4 vCPUs (AMD EPYC).", "single points in HSE06, DD-PBE0, HISS, with the search for lower states, in our DFT code, 2 runs (179 atoms): 39 to 44 s each on one H100.", "HSE06 saddle search and single point, in our DFT code (179 atoms): 33 s on one H100.", "r²SCAN relaxation and single point, in our DFT code, 4 runs (179 atoms): 175 to 347 s each on 8 vCPUs (AMD EPYC, Intel Xeon).", "HSE06 relaxation and single point, in our DFT code (179 atoms): 25 s on one H100.", "the whole cell's rough r²SCAN force constants, by finite differences, in our DFT code, 5 runs (179 atoms): 175 to 191 s each on one H200.", "the whole cell's rough r²SCAN force constants, by finite differences, in our DFT code, 2 runs (179 atoms): 188 to 227 s each on one H100.", "single points in HSE06, DD-PBE0, HISS, with the search for lower states, in our DFT code, 6 runs (179 atoms): 37 to 145 s each on one H200.", "HSE06 relaxation and single point, in our DFT code, 3 runs (179 atoms): 20 to 29 s each on one H200.", "single points in r²SCAN, HSE06, DD-PBE0, HISS, with the search for lower states, in our DFT code, 2 runs (179 atoms): 40 to 41 s each on one H100."]}